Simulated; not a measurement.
{"formula": "K2Cu2SeS", "space_group": "Amm2", "property": "orbital make-up of the electronic states", "method": {"name": "r²SCAN+rVV10, with Löwdin's projections of the states", "program": "our DFT code", "known_error": "In our tests on 61 crystals, our DFT code and VASP agreed within 0.05 eV on a centre and 1 point on a share nine times in ten, but another choice of orbitals often changes a share by 10 to 60% of itself, and typically moves a centre by 0.1 eV, or by 0.3 for an early metal's d and 0.7 for a metal's p."}, "notes": ["Our DFT code projects the states on free atoms' orbitals, made orthogonal by Löwdin's method, and our own script averages over energy, so counts and shares are approximate.", "A shell's centre is the mean energy of the middle 80% of its filled states, over all its element's atoms, and its marks are the means around their 10% and 90% points. Its count includes its share of the bonds, so a formally empty shell has one too.", "Energies are from the valence-band top, and states are counted down to −12 eV, or −17 for K 3p, Se 4p and S 3p. A shell may have gaps between its marks, so its centre is a mean and needn't be a level. Weight in a distant band can pull a mark far out, and the centre too.", "The shares of the highest filled and the lowest empty state are means over any states that are degenerate with them. Those within 0.3 eV can differ, since a flatter band nearby can outweigh that state.", "These states are calculated without spin–orbit coupling, which would split Se 4p.", "The remaining notes are on the crystal's structure and ground state.", "r²SCAN+rVV10 puts Cu's and Ag's filled d levels too high, so such a compound's gap is typically 0.6 to 1.1 eV too narrow, and can close."], "caution": "Some of these results are doubtful; see the notes after them.", "structure": {"cell": {"a": 4.888, "b": 4.723, "c": 14.391}, "sites": [["K", "2a", 0, 0, 0], ["K", "2b", 0.5, 0, 0.2987], ["Cu", "4c", 0.251, 0, 0.6424], ["Se", "2a", 0, 0, 0.7749], ["S", "2b", 0.5, 0, 0.5196]], "relaxed_in": "r²SCAN+rVV10", "starting_structure": "a guess, made by putting other elements into another crystal's structure, and relaxing or resizing it with learned potentials"}, "values": {"filled_shells": {"K 3p": {"electrons_per_atom": 6.0, "centre_eV": -14.11, "lower_mark_eV": -14.2, "upper_mark_eV": -14.0}, "Cu 3d": {"electrons_per_atom": 9.7, "centre_eV": -2.28, "lower_mark_eV": -3.7, "upper_mark_eV": -1.2}, "Se 4p": {"electrons_per_atom": 5.1, "centre_eV": -2.56, "lower_mark_eV": -4.5, "upper_mark_eV": -0.8}, "S 3p": {"electrons_per_atom": 5.1, "centre_eV": -2.84, "lower_mark_eV": -4.7, "upper_mark_eV": -0.9}}, "shares_within_0.3_eV_of_the_valence_band_top_percent": {"Cu 3d": 56, "Se 4p": 19, "S 3p": 17, "the rest": 8}, "shares_within_0.3_eV_of_the_conduction_band_bottom_percent": {"Se 4p": 3, "S 3p": 2, "Cu 3d": 1, "the rest": 94}, "shares_of_the_highest_filled_state_percent": {"Cu 3d": 58, "Se 4p": 19, "S 3p": 17, "the rest": 6}, "shares_of_the_lowest_empty_state_percent": {"Se 4p": 2, "Cu 3d": 1, "the rest": 97}}, "ground_state": {"method": "r²SCAN+rVV10", "program": "our DFT code", "energy_above_hull_meV_per_atom": 27, "magnetic_order": "none"}, "notes_on_the_results": {"notes": ["The highest energy at which K 3p holds most of the states is −13.95 eV, and the next band begins 0.70 eV above that.", "The rest of the states lies in shells that aren't named, such as most elements' outer s, or in no orbital, as between the atoms. At the conduction-band bottom it is so large that the named shells are a poor description. Most metals' empty p shells aren't projected on, so their neighbours' counts and shares take in part of that weight."]}, "run_times": {"this_property": ["Our DFT code, r²SCAN+rVV10 single point with density of states (6 atoms, 180 k-points, 2,028-point k-mesh for the density of states): 45 s on 16 vCPUs (Intel Xeon)."]}}